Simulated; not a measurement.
{"series": "Selective deposition: Mo(PhEt)₂ [bis(ethylbenzene)molybdenum] on a layer of butanal on each surface", "what_changes": "the surface", "about": "These values are gathered from the members' own records, and the series may have further members that aren't given here. A pair of members is compared in the methods that have both. The methods disagree on it if two put it in opposite orders, each by more than any stated margin, and it's otherwise too close to tell if one is within that margin. Signs are counted likewise. A percentage is null where the mean size is within the margin. Agreement between methods doesn't show that they're right.", "quantities": [{"quantity": "the whole precursor's adsorption energy on the full layer, in eV", "methods_and_checks": ["Plane-wave PAW DFT on slabs in the DFT code. Learned potentials proposed the structures, r²SCAN+rVV10 converged them, and any other method is a single point on those. Energies have no zero-point terms. Each member has the fastest of its searched reactions, by transition-state theory at 250 °C and 10 Pa, so the sort can change along the series. A product can fall back until its by-product leaves, or until a further step uses it up, which is assumed to take a second. An H atom that splits off an arriving molecule on a metal is assumed not to return. The layer is one packing in a small periodic cell, on an ideal slab, and a missing molecule repeats in every cell. A real layer has a range of gaps, and boundaries and dirt, and can spread aside to make room. A co-reactant can also change it, as by hydrolysing a silane's remaining ligands. So these numbers don't say whether a real film grows. No barrier in a layer has been checked against a measurement. Forty cases on layers were searched again, from another seed and with twice the effort. In r²SCAN+rVV10, 76 bound states moved by 0.06 eV on average (5% of the binding), and three were lower by 0.2 to 0.9 eV. 126 reactions' tops moved by 0.15 eV (13% of their mean distance from the gas's level): 12 were lower by 0.2 to 1.3 eV, and 14 higher by 0.2 to 1.0. So the fastest rate at 250 °C moved over a hundredfold on 17 of 75 faces. Both searches share their potentials and their rules for sites, and can miss the same path. These are calculated steps on ideal slabs, and no forecast of whether or where a film grows, even where the methods agree. A rule that we built on such steps called 22 of 50 published cases of selective deposition rightly (44%), where always saying “no selectivity” gets 25."], "members": [{"member": "amorphous Si₃N₄ with 4.3 NH₂ and 4.3 NH per nm²", "r²SCAN+rVV10": -1.11, "rev-vdW-DF2": -0.94, "optB88-vdW": -1.38, "HSE06-D3(BJ)": -1.27, "ωB97M-V": -1.31}, {"member": "bare Mo(110)", "r²SCAN+rVV10": -0.67, "rev-vdW-DF2": -0.57, "optB88-vdW": -0.87}, {"member": "bare W(110)", "r²SCAN+rVV10": -0.81, "rev-vdW-DF2": -0.67, "optB88-vdW": -1.02}]}, {"quantity": "the energy of the fastest reaction's top on the full layer, from the reactants, in eV", "methods_and_checks": ["Plane-wave PAW DFT on slabs in the DFT code. Learned potentials proposed the structures, r²SCAN+rVV10 converged them, and any other method is a single point on those. Energies have no zero-point terms. Each member has the fastest of its searched reactions, by transition-state theory at 250 °C and 10 Pa, so the sort can change along the series. A product can fall back until its by-product leaves, or until a further step uses it up, which is assumed to take a second. An H atom that splits off an arriving molecule on a metal is assumed not to return. The layer is one packing in a small periodic cell, on an ideal slab, and a missing molecule repeats in every cell. A real layer has a range of gaps, and boundaries and dirt, and can spread aside to make room. A co-reactant can also change it, as by hydrolysing a silane's remaining ligands. So these numbers don't say whether a real film grows. No barrier in a layer has been checked against a measurement. Forty cases on layers were searched again, from another seed and with twice the effort. In r²SCAN+rVV10, 76 bound states moved by 0.06 eV on average (5% of the binding), and three were lower by 0.2 to 0.9 eV. 126 reactions' tops moved by 0.15 eV (13% of their mean distance from the gas's level): 12 were lower by 0.2 to 1.3 eV, and 14 higher by 0.2 to 1.0. So the fastest rate at 250 °C moved over a hundredfold on 17 of 75 faces. Both searches share their potentials and their rules for sites, and can miss the same path. These are calculated steps on ideal slabs, and no forecast of whether or where a film grows, even where the methods agree. A rule that we built on such steps called 22 of 50 published cases of selective deposition rightly (44%), where always saying “no selectivity” gets 25."], "members": [{"member": "amorphous Si₃N₄ with 4.3 NH₂ and 4.3 NH per nm²", "note": "Mo(PhEt)₂ → Mo(PhEt)* + PhEt. Its top is a constrained structure, and no saddle.", "rev-vdW-DF2": 0.52, "optB88-vdW": 0.03, "HSE06-D3(BJ)": 0.36, "ωB97M-V": 0.39}, {"member": "bare Mo(110)", "note": "Mo(PhEt)₂ → C₁₆H₁₉Mo* + H*, by C–H scission.", "r²SCAN+rVV10": 2.35, "rev-vdW-DF2": 2.62, "optB88-vdW": 2.34}, {"member": "bare W(110)", "note": "Mo(PhEt)₂ → C₁₆H₁₉Mo* + H*, by C–H scission.", "r²SCAN+rVV10": 1.37, "rev-vdW-DF2": 1.58, "optB88-vdW": 1.34}]}, {"quantity": "the whole precursor's adsorption energy on the layer with one molecule missing, in eV", "methods_and_checks": ["Plane-wave PAW DFT on slabs in the DFT code. Learned potentials proposed the structures, r²SCAN+rVV10 converged them, and any other method is a single point on those. Energies have no zero-point terms. Each member has the fastest of its searched reactions, by transition-state theory at 250 °C and 10 Pa, so the sort can change along the series. A product can fall back until its by-product leaves, or until a further step uses it up, which is assumed to take a second. An H atom that splits off an arriving molecule on a metal is assumed not to return. The layer is one packing in a small periodic cell, on an ideal slab, and a missing molecule repeats in every cell. A real layer has a range of gaps, and boundaries and dirt, and can spread aside to make room. A co-reactant can also change it, as by hydrolysing a silane's remaining ligands. So these numbers don't say whether a real film grows. No barrier in a layer has been checked against a measurement. Forty cases on layers were searched again, from another seed and with twice the effort. In r²SCAN+rVV10, 76 bound states moved by 0.06 eV on average (5% of the binding), and three were lower by 0.2 to 0.9 eV. 126 reactions' tops moved by 0.15 eV (13% of their mean distance from the gas's level): 12 were lower by 0.2 to 1.3 eV, and 14 higher by 0.2 to 1.0. So the fastest rate at 250 °C moved over a hundredfold on 17 of 75 faces. Both searches share their potentials and their rules for sites, and can miss the same path. These are calculated steps on ideal slabs, and no forecast of whether or where a film grows, even where the methods agree. A rule that we built on such steps called 22 of 50 published cases of selective deposition rightly (44%), where always saying “no selectivity” gets 25."], "members": [{"member": "bare Mo(110)", "r²SCAN+rVV10": -0.68, "rev-vdW-DF2": -0.55, "optB88-vdW": -0.88}, {"member": "bare W(110)", "r²SCAN+rVV10": -1.12, "rev-vdW-DF2": -0.88, "optB88-vdW": -1.25}]}, {"quantity": "the energy of the fastest reaction's top on the layer with one molecule missing, from the reactants, in eV", "methods_and_checks": ["Plane-wave PAW DFT on slabs in the DFT code. Learned potentials proposed the structures, r²SCAN+rVV10 converged them, and any other method is a single point on those. Energies have no zero-point terms. Each member has the fastest of its searched reactions, by transition-state theory at 250 °C and 10 Pa, so the sort can change along the series. A product can fall back until its by-product leaves, or until a further step uses it up, which is assumed to take a second. An H atom that splits off an arriving molecule on a metal is assumed not to return. The layer is one packing in a small periodic cell, on an ideal slab, and a missing molecule repeats in every cell. A real layer has a range of gaps, and boundaries and dirt, and can spread aside to make room. A co-reactant can also change it, as by hydrolysing a silane's remaining ligands. So these numbers don't say whether a real film grows. No barrier in a layer has been checked against a measurement. Forty cases on layers were searched again, from another seed and with twice the effort. In r²SCAN+rVV10, 76 bound states moved by 0.06 eV on average (5% of the binding), and three were lower by 0.2 to 0.9 eV. 126 reactions' tops moved by 0.15 eV (13% of their mean distance from the gas's level): 12 were lower by 0.2 to 1.3 eV, and 14 higher by 0.2 to 1.0. So the fastest rate at 250 °C moved over a hundredfold on 17 of 75 faces. Both searches share their potentials and their rules for sites, and can miss the same path. These are calculated steps on ideal slabs, and no forecast of whether or where a film grows, even where the methods agree. A rule that we built on such steps called 22 of 50 published cases of selective deposition rightly (44%), where always saying “no selectivity” gets 25."], "members": [{"member": "bare Mo(110)", "note": "Mo(PhEt)₂ → C₁₆H₁₉Mo* + H*, by C–H scission.", "r²SCAN+rVV10": 1.26, "rev-vdW-DF2": 1.47, "optB88-vdW": 1.12}, {"member": "bare W(110)", "note": "Mo(PhEt)₂ → C₁₆H₁₉Mo* + H*, by C–H scission.", "r²SCAN+rVV10": -0.33, "rev-vdW-DF2": -0.15, "optB88-vdW": -0.45}]}]}